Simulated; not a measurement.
{"formula": "Mg2Ni3Ge2", "space_group": "Pmma", "property": "orbital make-up of the electronic states", "method": {"name": "r²SCAN, with Löwdin's projections of the states", "program": "our DFT code", "known_error": "In our tests on 61 crystals, our DFT code and VASP agreed within 0.05 eV on a centre and 1 point on a share nine times in ten, but another choice of orbitals often changes a share by 10 to 60% of itself, and typically moves a centre by 0.1 eV, or by 0.3 for an early metal's d and 0.7 for a metal's p."}, "notes": ["Our DFT code projects the states on free atoms' orbitals, made orthogonal by Löwdin's method, and our own script averages over energy, so counts and shares are approximate.", "A shell's centre is the mean energy of the middle 80% of its filled states, over all its element's atoms, and its marks are the means around their 10% and 90% points. Its count includes its share of the bonds, so a formally empty shell has one too.", "Energies are from the Fermi level, and states are counted down to −12 eV, or −17 for Ge 4s and Ge 4p. A shell may have gaps between its marks, so its centre is a mean and needn't be a level. Weight in a distant band can pull a mark far out, and the centre too.", "Densities of states are of both spins, and are converged to about 5%, except beside narrow peaks and in dips. Those at the Fermi level are averaged over about 0.1 eV, so beside a steep edge they take in its tail.", "The rest of the states lies in shells that aren't named, such as most elements' outer s, or in no orbital, as between the atoms. Most metals' empty p shells aren't projected on, so their neighbours' counts and shares take in part of that weight."], "values": {"filled_shells": {"Ni 3d": {"electrons_per_atom": 9.0, "centre_eV": -2.05, "lower_mark_eV": -3.7, "upper_mark_eV": -1.0}, "Ge 4s": {"electrons_per_atom": 1.6, "centre_eV": -9.38, "lower_mark_eV": -10.9, "upper_mark_eV": -4.2}, "Ge 4p": {"electrons_per_atom": 3.6, "centre_eV": -3.7, "lower_mark_eV": -5.9, "upper_mark_eV": -0.8}}, "states_at_the_fermi_level_per_eV_per_atom": 0.41, "mean_states_per_eV_per_atom_in_ranges_from_the_fermi_level": {"−1.5 to 0 eV": 1.08, "−0.3 to 0 eV": 0.43, "0 to 0.3 eV": 0.33, "0 to 1.5 eV": 0.33}, "shares_at_the_fermi_level_percent": {"Ni 3d": 54, "Ge 4p": 31, "Ge 4s": 2, "the rest": 13}, "states_at_the_fermi_level_per_eV_per_atom_of_its_element": {"Ni 3d": 0.51, "Ge 4s": 0.033, "Ge 4p": 0.44}}, "structure": {"cell": {"a": 8.466, "b": 3.899, "c": 6.276}, "sites": [["Mg", "2a", 0, 0, 0], ["Mg", "2f", 0.25, 0.5, 0.3781], ["Ni", "2e", 0.25, 0, 0.7247], ["Ni", "4j", 0.0576, 0.5, 0.6881], ["Ge", "2c", 0, 0, 0.5], ["Ge", "2f", 0.25, 0.5, 0.9564]], "relaxed_in": "r²SCAN", "starting_structure": "a guess, made by putting other elements into another crystal's structure, and relaxing or resizing it with learned potentials"}, "ground_state": {"method": "r²SCAN", "program": "our DFT code", "energy_above_hull_meV_per_atom": 36, "magnetic_order": "none"}, "notes_on_the_results": {"notes": ["Within 1.5 eV of the Fermi level the density of states, per eV and atom and averaged over about 0.1 eV, is highest (2.66) at −1.35 eV. It stays above half of that from −1.98 to −1.07 eV, which reaches beyond those 1.5 eV. Within 1.5 eV of the Fermi level it is lowest (0.25) at the upper end of that range."]}, "run_times": {"this_property": ["Our DFT code, r²SCAN single point with density of states (14 atoms, 270 k-points, 1,496-point k-mesh for the density of states): 73 s on 16 vCPUs (Intel Xeon)."]}}